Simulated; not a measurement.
{"subject": "Diffusion of O along the coincidence interface of Cu(111) with N-terminated WC-type TaN(0001)", "series": ["Solutes and the host's own atoms diffusing along the coincidence interface of Cu(111) with N-terminated WC-type TaN(0001), in which the moving element changes", "Diffusion of O along interfaces of Cu (fcc), in which the liner or cap changes"], "method": "Plane-wave PAW r²SCAN, at a cutoff of 540 eV, with no spin–orbit coupling, zero-point energy, tunnelling or entropy. The periodic cell has 147 sites and one defect, 8.8 Å from its images. Its size is fixed, as are the atoms at its second interface, 14.0 Å away through the Cu and 9.9 Å on the other side. The perfect crystal's cell has 108 sites, and meshes that are about as dense. A learned potential proposed the defect's forms and the hops between them, some of several atoms at once, from 4.5 Å into the Cu, where heights are negative, to 1.0 Å beyond the interface. The guest wasn't tried on the sites of the TaN or inside that, where it may lie lower. An optimiser of ours then relaxed on r²SCAN's forces the forms that might be lowest, and the forms and saddles of the lowest routes, aiming at 0.03 eV/Å, on 6 k-points and with a Gaussian smearing of 0.25 eV. Those runs had no spin. Hops in which atoms pass from site to site in a ring round the cell were left out. Each relaxed hop was traced from end to end, in steps that move no atom by more than about 1 Å, so a short one may have no points but its ends and its top. No frequencies were calculated. Each energy is a single point on 35 k-points, with a search for lower electronic states, extrapolated from a smearing of 0.15 eV. There the program solves a few k-points and interpolates to the rest, and the search's trials take a coarser mesh. The other methods are such single points on r²SCAN's deciding structures, on 35 k-points, scaled to their own volume of Cu: PBEsol (510 eV, lengths × 0.9964) and RPBE (510 eV, lengths × 1.0269). Lengths, charges and moments are r²SCAN's. A route is a chain of hops that carries O on without end, at least partly along the named direction, and its migration barrier is its highest point over that defect's lowest form. Each activation energy counts from the lowest state in its own cell, so where the interface binds the mover it can have a higher one than the crystal and still carry more. An activation energy adds the cost of forming that defect from the lowest state of O in the same cell, with the host's atoms taken from or given to the perfect crystal. O was made to travel only as an interstitial.", "known_errors": "In random cases without a gap, a second search, twice as hard and on another potential, changed the easiest direction's value by 0.03 eV on average (2% of the mean value), and by over 0.1 eV in 4 of 32, and the other direction's by 0.02 eV on average (1% of the mean value), and by over 0.1 eV in 3 of 32. In tests, mostly of metals' grain boundaries, a new search in a cell of about twice the area changed the easiest direction's value by 0.15 eV on average (8% of the mean value), and by over 0.1 eV in 7 of 12, and the other direction's by 0.13 eV on average (6% of the mean value), and by over 0.1 eV in 3 of 11. One ordered boundary or interface at 0 K isn't a real one, which is more disordered and has many routes.", "lab_check": "This sort missed its lab check, of activation energies along wires' interfaces. Differences between liners or caps were off by 0.39 eV, or 128% of their measured size. Real liners and caps are often amorphous, and ours are crystals.", "clean_interface": {"method": "r²SCAN", "surface_cells_of_wire_and_partner": [4, 3], "angle_between_their_shortest_lattice_vectors_deg": 30.0, "wire_strain_percent": 0, "partner_principal_strains_percent": [-0.6, -0.6], "wire_thickness_A": 14.0, "partner_thickness_A": 9.9, "wire_atoms_in_a_full_layer": 12, "wire_atoms_added_at_the_interface": 0, "wires_outer_layers": [{"atoms": 12, "spacing_from_the_partners_first_layer_A": 1.65}], "pairs_across_the_interface": {"Cu-N": {"shortest_A": 1.88, "within_2.44_A": {"pairs_per_nm2": 31.6, "mean_A": 2.1}}, "Cu-Ta": {"shortest_A": 2.92, "within_3.62_A": {"pairs_per_nm2": 40.6, "mean_A": 3.34}}}, "work_of_parting_one_layer_within_the_wire_J_m2": 3.32, "found_by": "learned potentials' searches over translations and the number of the wire's atoms, with the lowest forms relaxed in r²SCAN. The orientation and termination were chosen, and the interface was kept sharp."}, "in_the_perfect_crystal": [{"defect": "O on a site", "searched": {"PET-MAD": {"starts": 5, "forms": 1}, "r²SCAN": {"forms": 1}}, "forms": [{"form": "A", "O": {"neighbours_A": {"Cu": [2.0, 2.0, 2.0, 2.0]}, "next_atom_beyond_those_A": 2.66, "Voronoi_volume_A3": 10.8, "from_the_nearest_Cu_site_A": 0.98, "Bader_charge_e": -1.06}, "over_the_lowest_form_eV": {"r²SCAN": 0.0}}], "lowest_form_over_the_lowest_state_of_O_here_eV": {"r²SCAN": 0.28, "PBEsol": 0.25, "RPBE": 0.21}}, {"defect": "O as an interstitial", "searched": {"PET-MAD": {"starts": 23, "forms": 2, "paths": 8}, "r²SCAN": {"forms": 2, "paths": 1}}, "forms": [{"form": "A", "O": {"neighbours_A": {"Cu": [1.96, 1.96, 1.96, 1.97, 1.97, 1.97]}, "next_atom_beyond_those_A": 3.13, "Voronoi_volume_A3": 7.6, "Bader_charge_e": -1.17}, "over_the_lowest_form_eV": {"r²SCAN": 0.0}}, {"form": "B", "O": {"neighbours_A": {"Cu": [1.85, 1.85, 1.85, 1.85]}, "next_atom_beyond_those_A": 2.99, "Voronoi_volume_A3": 9.1, "Bader_charge_e": -1.09}, "over_the_lowest_form_eV": {"r²SCAN": 0.46}}], "lowest_form_over_the_lowest_state_of_O_here_eV": {"r²SCAN": 0.0, "PBEsol": 0.0, "RPBE": 0.0}, "main_hops": [{"hop": 1, "between_forms": ["A", "B"], "atoms_that_move_A": [["O", 1.54]], "O_at_the_top": {"neighbours_A": {"Cu": [1.84, 1.84, 1.85, 2.1]}, "next_atom_beyond_those_A": 2.49, "Voronoi_volume_A3": 8.6, "Bader_charge_e": -1.1}, "top_over_its_two_ends_eV": {"r²SCAN": [0.59, 0.14]}, "top_over_the_lowest_form_eV": {"r²SCAN": 0.59}}], "lowest_route_in_any_direction": {"hops_in_a_repeat": 2, "repeat_A": 2.53, "highest_hop": 1, "migration_barrier_eV": {"r²SCAN": 0.59, "PBEsol": 0.57, "RPBE": 0.47}}}], "at_the_interface": [{"defect": "O on a site", "searched": {"PET-MAD": {"starts": 20, "forms": 5}, "r²SCAN": {"forms": 3}}, "forms": [{"form": "A", "O": {"height_A": -1.74, "neighbours_A": {"Cu": [1.93, 1.93, 1.96, 1.96, 2.01]}, "next_atom_beyond_those_A": 2.65, "Voronoi_volume_A3": 9.8, "from_the_nearest_Cu_site_A": 1.69, "Bader_charge_e": -1.11}, "over_the_lowest_form_eV": {"r²SCAN": 0.0}}, {"form": "B", "O": {"height_A": -1.64, "neighbours_A": {"Cu": [1.9, 1.97, 2.1, 2.15, 2.43, 2.5]}, "next_atom_beyond_those_A": 2.91, "Voronoi_volume_A3": 10.4, "from_the_nearest_Cu_site_A": 1.0, "Bader_charge_e": -1.04}, "over_the_lowest_form_eV": {"r²SCAN": 0.05}}], "lowest_form_over_the_lowest_state_of_O_here_eV": {"r²SCAN": 0.0, "PBEsol": 0.0, "RPBE": 0.0}}, {"defect": "O as an interstitial", "searched": {"PET-MAD": {"starts": 85, "forms": 20, "paths": 146}, "r²SCAN": {"forms": 6, "paths": 3, "further_tops_looked_at": 15}}, "forms": [{"form": "A", "O": {"height_A": -1.75, "neighbours_A": {"Cu": [1.96, 1.96, 1.96, 2.02, 2.02, 2.02]}, "next_atom_beyond_those_A": 2.64, "Voronoi_volume_A3": 7.8, "Bader_charge_e": -1.15}, "over_the_lowest_form_eV": {"r²SCAN": 0.0}}, {"form": "B", "O": {"height_A": -3.92, "neighbours_A": {"Cu": [1.94, 1.96, 1.96, 1.96, 1.96, 1.99]}, "next_atom_beyond_those_A": 3.04, "Voronoi_volume_A3": 7.6, "Bader_charge_e": -1.17}, "over_the_lowest_form_eV": {"r²SCAN": 0.06}}, {"form": "C", "O": {"height_A": -1.76, "neighbours_A": {"Cu": [1.94, 1.94, 1.95, 1.96, 1.98, 2.1]}, "next_atom_beyond_those_A": 2.92, "Voronoi_volume_A3": 7.8, "Bader_charge_e": -1.16}, "over_the_lowest_form_eV": {"r²SCAN": 0.25}}, {"form": "D", "O": {"height_A": -1.54, "neighbours_A": {"Cu": [1.83, 1.87, 1.87, 1.88]}, "next_atom_beyond_those_A": 2.5, "Voronoi_volume_A3": 8.9, "Bader_charge_e": -1.08}, "over_the_lowest_form_eV": {"r²SCAN": 0.56}}, {"form": "E", "O": {"height_A": -2.21, "neighbours_A": {"Cu": [1.81, 1.84, 1.86, 1.96]}, "next_atom_beyond_those_A": 2.68, "Voronoi_volume_A3": 8.8, "Bader_charge_e": -1.1}, "over_the_lowest_form_eV": {"r²SCAN": 0.59}}], "lowest_form_over_the_lowest_state_of_O_here_eV": {"r²SCAN": 0.19, "PBEsol": 0.19, "RPBE": 0.27}, "main_hops": [{"hop": 1, "between_forms": ["A", "E"], "atoms_that_move_A": [["O", 1.24]], "O_at_the_top": {"height_A": -2.21, "neighbours_A": {"Cu": [1.81, 1.84, 1.86, 1.96]}, "next_atom_beyond_those_A": 2.68, "Voronoi_volume_A3": 8.8, "Bader_charge_e": -1.1}, "top": "Its higher end, as no barrier was found between the two.", "top_over_its_two_ends_eV": {"r²SCAN": [0.59, 0.0]}, "top_over_the_lowest_form_eV": {"r²SCAN": 0.59}}, {"hop": 2, "between_forms": ["C", "E"], "atoms_that_move_A": [["O", 1.49]], "O_at_the_top": {"height_A": -2.12, "neighbours_A": {"Cu": [1.84, 1.85, 1.88, 1.98]}, "next_atom_beyond_those_A": 2.46, "Voronoi_volume_A3": 8.8, "Bader_charge_e": -1.1}, "top_over_its_two_ends_eV": {"r²SCAN": [0.38, 0.04]}, "top_over_the_lowest_form_eV": {"r²SCAN": 0.63}}, {"hop": 3, "between_forms": ["C", "D"], "atoms_that_move_A": [["O", 1.39]], "O_at_the_top": {"height_A": -1.62, "neighbours_A": {"Cu": [1.83, 1.85, 1.85, 2.06]}, "next_atom_beyond_those_A": 2.52, "Voronoi_volume_A3": 8.6, "Bader_charge_e": -1.1}, "top_over_its_two_ends_eV": {"r²SCAN": [0.39, 0.08]}, "top_over_the_lowest_form_eV": {"r²SCAN": 0.64}}], "lowest_route_along_[-101]": {"hops_in_a_repeat": 6, "repeat_A": {"[-101]": 2.53, "[1-21]": 4.38}, "highest_hop": 3, "migration_barrier_eV": {"r²SCAN": 0.64, "PBEsol": 0.63, "RPBE": 0.5}}, "lowest_route_along_[1-21]": {"hops_in_a_repeat": 6, "repeat_A": {"[-101]": 2.53, "[1-21]": 4.38}, "highest_hop": 3, "migration_barrier_eV": {"r²SCAN": 0.64, "PBEsol": 0.63, "RPBE": 0.5}}}], "result": {"in the perfect crystal": {"carried_in_r²SCAN_by": "O as an interstitial", "activation_energy_eV": {"r²SCAN": 0.59, "PBEsol": 0.57, "RPBE": 0.47}}, "along [-101]": {"carried_in_r²SCAN_by": "O as an interstitial", "activation_energy_eV": {"r²SCAN": 0.83, "PBEsol": 0.82, "RPBE": 0.77}}, "along [1-21]": {"carried_in_r²SCAN_by": "O as an interstitial", "activation_energy_eV": {"r²SCAN": 0.83, "PBEsol": 0.82, "RPBE": 0.77}}, "segregation_energy_eV_negative_if_bound": {"r²SCAN": -0.26, "PBEsol": -0.26, "RPBE": -0.44}, "easiest_top_over_the_lowest_state_in_the_perfect_crystal_eV": {"r²SCAN": 0.57, "PBEsol": 0.56, "RPBE": 0.33}, "easiest_direction_less_the_perfect_crystal_eV": {"r²SCAN": 0.23, "PBEsol": 0.24, "RPBE": 0.3}, "agreement": "The methods agree on the sign. In r²SCAN, PBEsol and RPBE the activation energy is higher along the interface. They span 0.07 eV, or 23% of the largest.", "with_the_segregation_energy_counted": {"about": "That difference plus the segregation energy is the change in the activation energy of the flux of O, while it's dilute and in equilibrium with the perfect crystal. A strongly bound one soon fills its sites, and then gains less.", "easiest_direction_less_the_perfect_crystal_eV": {"r²SCAN": -0.03, "PBEsol": -0.01, "RPBE": -0.14}, "agreement": "In RPBE that flux has a lower activation energy along the interface. In r²SCAN and PBEsol the difference is within 0.05 eV of zero. They span 0.13 eV, or 93% of the largest."}, "log10_rates": {"about": "The common logarithm of (kT/h) exp(−E/kT), per second, with that activation energy as E. The prefactor is assumed, and entropies and correlation are left out, so it may be off by a few powers of ten.", "at_100_C": {"easiest direction": {"r²SCAN": 1.7, "PBEsol": 1.8, "RPBE": 2.5, "spread": 0.8}, "perfect crystal": {"r²SCAN": 4.9, "PBEsol": 5.2, "RPBE": 6.5, "spread": 1.6}}, "at_400_C": {"easiest direction": {"r²SCAN": 6.9, "PBEsol": 7.0, "RPBE": 7.4, "spread": 0.5}, "perfect crystal": {"r²SCAN": 8.7, "PBEsol": 8.9, "RPBE": 9.6, "spread": 0.9}}}}, "structures": {"of": "O as an interstitial, at the interface, relaxed in r²SCAN", "cell_A": [[7.5849, 4.3791, 0.0], [-7.5849, 4.3791, 0.0], [0.0, 0.0, 23.9352]], "interface_at_z_A": 11.97, "symbols": "Cu Cu Cu Cu Ta Ta Ta N N N Cu Cu Cu Cu Ta Ta Ta N N N Cu Cu Cu Cu Ta Ta Ta N N N Cu Cu Cu Cu Cu Cu Cu Cu Cu Cu Cu Cu Cu Cu Cu Cu Cu Cu Cu Cu Cu Cu Cu Cu N N N Ta Ta Ta N N N Ta Ta Ta N N N Cu Cu Cu Cu Cu Cu Cu Cu Cu Cu Cu Cu Cu Cu Cu Cu Cu Cu Cu Cu Cu Cu Cu Cu N N N Ta Ta Ta N N N Ta Ta Ta N N N Cu Cu Cu Cu Cu Cu Cu Cu Cu Cu Cu Cu Cu Cu Cu Cu Cu Cu Cu Cu Cu Cu Cu Cu N N N Ta Ta Ta N N N Ta Ta Ta N N N O", "lowest_form_A": [[1.68, 2.92, 22.86], [2.97, 0.68, 22.65], [0.45, 0.78, 22.65], [-0.9, 2.92, 22.65], [-1.68, 2.92, 19.83], [3.37, 0.01, 19.83], [0.84, 1.46, 19.83], [1.68, 2.92, 20.98], [1.68, 0.0, 21.09], [-0.84, 1.46, 21.1], [-0.84, 7.3, 22.86], [0.45, 5.06, 22.65], [-2.08, 5.16, 22.65], [-3.43, 7.3, 22.65], [-4.21, 7.3, 19.83], [0.84, 4.39, 19.83], [-1.69, 5.84, 19.83], [-0.84, 7.3, 20.98], [-0.84, 4.38, 21.09], [-3.37, 5.84, 21.1], [4.21, 7.3, 22.86], [5.5, 5.06, 22.65], [2.98, 5.16, 22.65], [1.63, 7.3, 22.65], [0.85, 7.3, 19.83], [5.9, 4.39, 19.83], [3.37, 5.84, 19.83], [4.21, 7.3, 20.98], [4.21, 4.38, 21.09], [1.68, 5.84, 21.1], [2.96, 2.17, 0.83], [4.23, 0.02, 0.83], [1.68, 0.0, 0.76], [0.4, 2.2, 0.83], [-0.85, 1.46, 2.88], [-2.1, 3.65, 2.86], [0.42, 3.66, 2.86], [1.68, 1.46, 2.86], [0.42, 0.74, 4.91], [-0.85, 2.93, 4.92], [1.69, 2.92, 4.91], [2.96, 0.74, 4.91], [1.69, 0.0, 6.93], [0.4, 2.2, 6.96], [2.98, 2.2, 6.96], [4.23, 0.02, 6.96], [0.4, 3.65, 9.03], [1.69, 1.55, 8.92], [-0.86, 1.48, 9.1], [-2.09, 3.68, 9.04], [1.7, 2.93, 10.97], [3.11, 0.76, 11.32], [0.32, 0.86, 11.32], [-0.92, 2.95, 11.16], [1.68, 2.92, 12.86], [1.68, 0.0, 12.86], [-0.84, 1.47, 12.77], [-1.68, 2.92, 14.01], [3.37, 0.0, 14.05], [0.84, 1.46, 14.05], [1.69, 2.92, 15.52], [1.68, 0.0, 15.54], [-0.84, 1.46, 15.51], [3.37, 2.92, 16.93], [3.37, 0.0, 16.93], [0.84, 1.46, 16.93], [1.68, 2.92, 18.34], [1.68, 0.0, 18.35], [-0.85, 1.46, 18.35], [0.43, 6.55, 0.83], [1.7, 4.4, 0.83], [-0.84, 4.38, 0.76], [-2.13, 6.58, 0.83], [-3.37, 5.84, 2.88], [-4.63, 8.03, 2.86], [-2.11, 8.04, 2.86], [-0.84, 5.84, 2.86], [-2.1, 5.12, 4.92], [-3.36, 7.3, 4.92], [-0.84, 7.3, 4.91], [0.42, 5.11, 4.92], [-0.84, 4.38, 6.96], [-2.1, 6.57, 6.98], [0.43, 6.55, 6.96], [1.68, 4.38, 6.98], [-2.13, 8.04, 9.03], [-0.82, 5.82, 9.04], [-3.35, 5.86, 9.1], [-4.62, 8.05, 9.03], [-0.85, 7.31, 10.97], [0.44, 5.03, 11.16], [-2.04, 5.17, 11.16], [-3.4, 7.33, 11.16], [-0.84, 7.3, 12.86], [-0.84, 4.38, 12.74], [-3.37, 5.84, 12.77], [-4.21, 7.3, 14.02], [0.84, 4.38, 14.01], [-1.68, 5.84, 14.01], [-0.85, 7.3, 15.52], [-0.84, 4.38, 15.5], [-3.37, 5.84, 15.51], [0.84, 7.3, 16.93], [0.84, 4.38, 16.92], [-1.69, 5.84, 16.92], [-0.85, 7.3, 18.34], [-0.84, 4.38, 18.34], [-3.37, 5.84, 18.35], [5.48, 6.55, 0.83], [6.76, 4.4, 0.83], [4.21, 4.38, 0.76], [2.92, 6.58, 0.83], [1.68, 5.84, 2.88], [0.43, 8.03, 2.86], [2.95, 8.04, 2.86], [4.21, 5.83, 2.86], [2.95, 5.11, 4.92], [1.69, 7.3, 4.91], [4.22, 7.3, 4.91], [5.47, 5.12, 4.92], [4.22, 4.38, 6.96], [2.95, 6.55, 6.96], [5.48, 6.58, 6.98], [6.73, 4.4, 6.96], [3.02, 7.98, 8.92], [4.23, 5.82, 9.03], [1.69, 5.82, 9.1], [0.35, 8.0, 8.92], [4.21, 7.29, 10.97], [5.47, 5.07, 11.16], [2.99, 5.13, 11.16], [1.62, 7.15, 11.32], [4.21, 7.31, 12.86], [4.21, 4.38, 12.75], [1.68, 5.84, 12.77], [0.84, 7.3, 14.05], [5.89, 4.38, 14.02], [3.37, 5.84, 14.02], [4.21, 7.3, 15.52], [4.21, 4.38, 15.5], [1.69, 5.84, 15.51], [5.9, 7.3, 16.92], [5.9, 4.38, 16.93], [3.37, 5.84, 16.93], [4.21, 7.3, 18.34], [4.21, 4.38, 18.34], [1.68, 5.84, 18.35], [1.69, 0.01, 10.22]], "top_of_the_easiest_route_A": [[1.68, 2.92, 22.86], [2.97, 0.68, 22.65], [0.45, 0.78, 22.65], [-0.9, 2.92, 22.65], [-1.68, 2.92, 19.83], [3.37, 0.01, 19.83], [0.84, 1.46, 19.83], [1.68, 2.92, 20.98], [1.68, 0.0, 21.09], [-0.84, 1.46, 21.1], [-0.84, 7.3, 22.86], [0.45, 5.06, 22.65], [-2.08, 5.16, 22.65], [-3.43, 7.3, 22.65], [-4.21, 7.3, 19.83], [0.84, 4.39, 19.83], [-1.69, 5.84, 19.83], [-0.84, 7.3, 20.98], [-0.84, 4.38, 21.09], [-3.37, 5.84, 21.1], [4.21, 7.3, 22.86], [5.5, 5.06, 22.65], [2.98, 5.16, 22.65], [1.63, 7.3, 22.65], [0.85, 7.3, 19.83], [5.9, 4.39, 19.83], [3.37, 5.84, 19.83], [4.21, 7.3, 20.98], [4.21, 4.38, 21.09], [1.68, 5.84, 21.1], [2.95, 2.17, 0.82], [4.23, 0.02, 0.82], [1.68, -0.0, 0.76], [0.39, 2.19, 0.82], [-0.85, 1.46, 2.88], [-2.09, 3.66, 2.84], [0.42, 3.65, 2.84], [1.67, 1.44, 2.85], [0.41, 0.72, 4.92], [-0.83, 2.92, 4.91], [1.68, 2.89, 4.89], [2.94, 0.72, 4.92], [1.68, -0.03, 6.97], [0.42, 2.16, 6.98], [2.94, 2.17, 6.98], [4.23, 0.01, 6.97], [0.38, 3.61, 9.0], [1.69, 1.42, 9.03], [-0.84, 1.43, 9.08], [-2.1, 3.65, 9.05], [1.67, 2.82, 10.98], [2.95, 0.6, 11.17], [0.46, 0.68, 11.17], [-0.92, 2.79, 11.15], [1.68, 2.94, 12.87], [1.69, 0.0, 12.75], [-0.84, 1.46, 12.76], [-1.69, 2.92, 14.02], [3.37, 0.01, 14.02], [0.84, 1.46, 14.01], [1.69, 2.92, 15.52], [1.69, 0.0, 15.51], [-0.84, 1.46, 15.51], [3.37, 2.92, 16.93], [3.37, 0.0, 16.93], [0.84, 1.46, 16.93], [1.68, 2.92, 18.34], [1.68, 0.0, 18.35], [-0.84, 1.46, 18.35], [0.42, 6.55, 0.82], [1.7, 4.4, 0.82], [-0.84, 4.38, 0.76], [-2.14, 6.58, 0.82], [-3.38, 5.84, 2.88], [-4.64, 8.02, 2.84], [-2.13, 8.04, 2.84], [-0.86, 5.84, 2.84], [-2.1, 5.12, 4.91], [-3.39, 7.3, 4.91], [-0.88, 7.32, 4.87], [0.41, 5.11, 4.87], [-0.84, 4.38, 6.96], [-2.14, 6.58, 6.96], [0.35, 6.61, 6.84], [1.68, 4.33, 6.88], [-2.14, 8.01, 9.05], [-0.88, 5.82, 8.99], [-3.4, 5.82, 9.08], [-4.63, 8.01, 9.0], [-0.86, 7.21, 10.98], [0.22, 4.89, 11.34], [-2.17, 5.08, 11.15], [-3.43, 7.17, 11.15], [-0.84, 7.31, 12.87], [-0.86, 4.37, 12.79], [-3.37, 5.84, 12.76], [-4.21, 7.3, 14.02], [0.85, 4.39, 14.05], [-1.69, 5.84, 14.03], [-0.84, 7.3, 15.52], [-0.85, 4.38, 15.52], [-3.37, 5.84, 15.51], [0.84, 7.3, 16.94], [0.84, 4.38, 16.94], [-1.69, 5.84, 16.93], [-0.84, 7.3, 18.34], [-0.84, 4.38, 18.35], [-3.37, 5.84, 18.35], [5.48, 6.55, 0.82], [6.75, 4.4, 0.82], [4.21, 4.38, 0.76], [2.92, 6.58, 0.82], [1.68, 5.84, 2.86], [0.41, 8.03, 2.84], [2.95, 8.04, 2.84], [4.2, 5.84, 2.84], [2.94, 5.1, 4.88], [1.68, 7.31, 4.87], [4.24, 7.32, 4.87], [5.46, 5.12, 4.92], [4.19, 4.38, 6.96], [3.01, 6.6, 6.84], [5.5, 6.58, 6.97], [6.71, 4.39, 6.98], [2.95, 8.02, 9.02], [4.25, 5.82, 9.0], [1.66, 5.96, 8.62], [0.39, 8.04, 9.03], [4.21, 7.24, 10.98], [5.59, 4.98, 11.16], [3.21, 4.99, 11.36], [1.63, 7.23, 11.19], [4.21, 7.3, 12.87], [4.25, 4.39, 12.8], [1.68, 5.86, 12.88], [0.85, 7.31, 14.04], [5.91, 4.39, 14.03], [3.37, 5.84, 14.06], [4.21, 7.3, 15.52], [4.22, 4.38, 15.52], [1.69, 5.84, 15.54], [5.9, 7.3, 16.93], [5.9, 4.38, 16.93], [3.37, 5.84, 16.94], [4.21, 7.3, 18.34], [4.21, 4.38, 18.35], [1.68, 5.84, 18.35], [1.71, 5.35, 10.35]]}, "run_times": ["search for forms and paths on the learned potential PET-MAD, 15 runs (108 to 148 atoms): 2 to 305 s each on 8 vCPUs (AMD EPYC, Intel Xeon).", "search for forms and paths on the learned potential PET-MAD, 2 runs (147 to 148 atoms): 2 to 1,776 s each on 16 vCPUs (AMD EPYC, Intel Xeon).", "r²SCAN relaxations of forms, paths and saddles in the DFT code, in which at least one calculation stopped for want of memory, 3 runs: 1,638 to 5,323 s each on 8 vCPUs (Intel Xeon).", "r²SCAN relaxations of forms, paths and saddles in the DFT code, 3 runs (147 to 148 atoms): 1,171 to 2,623 s each on 16 vCPUs (AMD EPYC, Intel Xeon).", "r²SCAN relaxations of forms, paths and saddles in the DFT code, 25 runs (108 to 148 atoms): 211 to 2,823 s each on 8 vCPUs (AMD EPYC, AMD EPYC 9755, Intel Xeon).", "r²SCAN single point, with a search for lower electronic states, in the DFT code, 15 runs (108 to 148 atoms): 37 to 87 s each on one H100.", "PBEsol stresses of the perfect crystal, for its lattice, in the DFT code (1 atoms): 4 s on 16 vCPUs (AMD EPYC).", "PBEsol single point, with a search for lower electronic states, in the DFT code, 9 runs (108 to 148 atoms): 23 to 33 s each on one H100.", "RPBE stresses of the perfect crystal, for its lattice, in the DFT code (1 atoms): 5 s on 16 vCPUs (AMD EPYC).", "RPBE single point, with a search for lower electronic states, in the DFT code, 9 runs (108 to 148 atoms): 26 to 40 s each on one H100.", "r²SCAN single point, with a search for lower electronic states, in the DFT code (108 atoms): 441 s on 16 vCPUs (AMD EPYC).", "PBEsol single point, with a search for lower electronic states, in the DFT code (108 atoms): 281 s on 16 vCPUs (AMD EPYC).", "RPBE single point, with a search for lower electronic states, in the DFT code (108 atoms): 298 s on 16 vCPUs (AMD EPYC)."]}